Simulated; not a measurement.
{"title": "Diffusion of Rh through WSi₂, as an interstitial", "series": ["Guests in WSi₂, between the sites", "Rh in silicides, between the sites"], "method": "Plane-wave PAW DFT in our DFT code, in a neutral periodic cell of the ideal crystal, of fixed size, at 0 K, with no zero-point energy or spin–orbit coupling. The learned potentials PET-MAD-S 1.6 and PET-OMat-S 1.0 proposed starting structures, and give none of the values. r²SCAN relaxed them with quicker settings: a 2×2×2 k-mesh, a smearing of 0.2 eV, coarser grids, larger cores for a host's late metals, and plane waves that fade out around 390 eV. r²SCAN's energies are single points at those structures, on a 5×5×5 mesh (interpolated from a coarser one) with that cutoff at 450 eV and a search for lower electronic and magnetic states, and are extrapolated from a smearing of 0.1 eV to none. PBEsol, RPBE and optB86b-vdW gave single points on the coarse mesh, with spin only where r²SCAN has moments and with those structures stretched to each one's own lattice, and take r²SCAN's correction for the mesh.", "search": "As the barrier was high, each potential led a search of its own. In the one that is kept, the potential found 7 forms and tried 45 paths between them. Over both, r²SCAN made 26 relaxations, screened the saddles that could matter by single points, and made 21 climbing-image elastic bands, from bent starts. No saddle's vibrations were calculated. The search lets the guest push out a host atom that stays near, but adds no other defect to the ideal crystal. This is diffusion through the perfect lattice, while in a real film grain boundaries are often much faster.", "definitions": "The migration barrier is the highest saddle of the lowest path found on which the guest can travel without end, over the defect's lowest form. The highest saddle over the guest's own element is the solution energy plus the barrier. The guest comes from face-centred cubic Rh. A relaxation volume is by how much the defect would swell the crystal at a fixed shape (which the bulk modulus also assumes), and directions are on the conventional cell's three axes.", "known_errors": "Interstitials' barriers in compounds haven't been checked against measurements. In tests, a final mesh 1.6 times as dense moved 9 barriers by 0.01 eV on average (0.4% of their size, and 0.03 eV at most), and 21 vacancies' formation energies by 0.03 eV on average (1.4% of their size, and 0.13 eV at most). Cells of twice the size moved 14 barriers by 0.09 eV on average (3.0% of their size, and 0.39 eV at most), and 12 vacancies' formation energies by 0.07 eV on average (2.3% of their size, and 0.29 eV at most). VASP in our DFT code's place moved 7 barriers by 0.01 eV on average (0.3% of their size, and 0.02 eV at most), and 4 vacancies' formation energies by 0.01 eV on average (0.3% of their size, and 0.02 eV at most). The search can miss a lower path or form. Of 53 routes that a test searched again, twice as hard and with other potentials, 4 ended with a saddle or a resting form over 0.1 eV lower, and 2 with one that much higher, by up to 23% of the barrier. ", "host": {"name": "WSi₂", "structure": "tetragonal MoSi₂ type", "space_group": "I4/mmm (139)", "r²SCAN lattice constants, Å": [3.212, 3.212, 7.804], "r²SCAN bulk modulus, GPa": 234, "supercell": "192 sites, at least 15.03 Å from their images", "formation energy, eV per atom": {"r²SCAN": -0.31, "PBEsol": -0.45, "RPBE": -0.3, "optB86b-vdW": -0.31}, "r²SCAN mean Bader charges, e": {"W": 0.09, "Si": -0.05}, "r²SCAN chemical potentials, in eV from the pure elements'": {"W-rich": {"W": 0.0, "Si": -0.47}, "Si-rich": {"W": -0.93, "Si": 0.0}}}, "values": {"migration barrier, eV": {"r²SCAN": 3.52, "PBEsol": 3.49, "RPBE": 3.36, "optB86b-vdW": 3.41}, "solution energy, eV": {"r²SCAN": 3.89, "PBEsol": 3.83, "RPBE": 3.53, "optB86b-vdW": 3.55}, "highest saddle over the guest's own element, eV": {"r²SCAN": 7.41, "PBEsol": 7.32, "RPBE": 6.89, "optB86b-vdW": 6.97}, "directions": "That barrier is for travel within the (0 0 1) plane or any equivalent.", "migration barrier in all three dimensions (an upper bound), eV": {"r²SCAN": 3.91, "PBEsol": 3.78, "RPBE": 3.61, "optB86b-vdW": 3.67}, "agreement": "r²SCAN, PBEsol, RPBE and optB86b-vdW put the migration barrier from 3.36 to 3.52 eV, a spread of 5% of r²SCAN's value."}, "rates": {"about": "Each is log₁₀ of a rate in s⁻¹, as ν exp(−E/kT) with that functional's energy. ν is 6.3 THz, the frequency in a sine-shaped well of the limiting hop's r²SCAN height, length and mass. That leaves out the entropy and the number of equivalent hops, which can add two or more decades, and an error of 0.1 eV is 0.75 decades at 400 °C.", "one interstitial's passages over the highest saddle": {"100 °C": {"r²SCAN": -34.7, "PBEsol": -34.4, "RPBE": -32.5, "optB86b-vdW": -33.3}, "400 °C": {"r²SCAN": -13.6, "PBEsol": -13.3, "RPBE": -12.3, "optB86b-vdW": -12.8}, "800 °C": {"r²SCAN": -3.7, "PBEsol": -3.6, "RPBE": -3.0, "optB86b-vdW": -3.2}}}, "the lowest form, in r²SCAN": {"form": "The guest lies off the sites, 1.74 Å from the nearest.", "guest's nearest atoms' distances, Å": {"Si": [2.14, 2.14, 2.14, 2.14], "W": [2.66, 2.66, 2.66, 2.66]}, "guest's Bader charge, e": -2.79, "guest's Bader volume, Å³": 18.8, "guest's moment, μB": 0.0, "relaxation volume, Å³": 25.2, "atoms around the guest (x y z from it, Å)": "Si -2.02 0.00 0.70; Si 2.02 0.00 0.70; Si 0.00 2.02 -0.70; Si 0.00 -2.02 -0.70; W -1.71 0.00 -2.04; W 0.00 1.71 2.04; W 1.71 0.00 -2.04; W 0.00 -1.71 2.04"}, "the highest saddle, in r²SCAN": {"on a hop in which": "the guest moves 1.84 Å and an atom of Si moves 1.67 Å", "guest's nearest atoms' distances, Å": {"Si": [2.12, 2.17, 2.41, 2.44], "W": [2.46, 2.71, 2.71]}, "guest's moment, μB": 0.0, "relaxation volume, Å³": 26.7, "atoms around the guest (x y z from it, Å)": "Si 1.04 1.81 -0.35; Si -0.78 -1.61 -1.23; Si -2.38 0.21 0.30; Si -1.05 1.89 -1.13; W -0.80 -1.55 1.73; W -0.74 2.03 1.63; W 0.98 0.28 -2.51; Si 0.84 0.25 2.71; Si 2.40 -1.30 -1.07; Si 0.88 -2.93 0.26; W 2.48 -1.36 1.54; W -2.36 0.25 -2.41"}, "path": {"about": "Energies here are r²SCAN's with the quicker settings, over form A, which is the lowest with the final ones. These hops can be repeated without end, and each round advances the guest by 3.21 Å along [1 0 0] on average.", "forms": {"A": {"energy, eV": 0.0, "form": "The guest lies off the sites, 1.74 Å from the nearest."}, "B": {"energy, eV": 2.14, "form": "The guest is on a site of Si, 0.58 Å from its centre. An atom of Si lies off the sites, 2.15 Å from the guest."}}, "hops": [{"from": "A", "to": "B", "in which": "the guest moves 1.84 Å and an atom of Si moves 1.67 Å", "top, eV": 3.48}, {"from": "B", "to": "A", "in which": "the guest moves 1.84 Å and an atom of Si moves 1.67 Å", "top, eV": 3.48}]}, "run_times": ["r²SCAN relaxation of the perfect supercell, in our DFT code (192 atoms): 130 s on 16 vCPUs (AMD EPYC).", "r²SCAN single points at the full cutoff, on the fine mesh with a search for lower electronic states, and on the coarse mesh, in our DFT code (192 atoms): 738 s on 32 vCPUs (AMD EPYC).", "single points in PBEsol, RPBE, optB86b-vdW, in our DFT code (192 atoms): 273 s on 8 vCPUs (AMD EPYC).", "relaxations of a reference crystal or molecule in each functional, in our DFT code, 8 runs (1 to 8 atoms): 5 to 49 s each on 8 vCPUs (AMD EPYC).", "a search for forms and paths with the learned potential PET-OMat-S 1.0, which only proposes structures (193 atoms): 725 s on 8 vCPUs (Intel Xeon).", "a stretch of the search for the lowest path, which is many r²SCAN relaxations and elastic bands, in our DFT code, 8 runs (193 atoms): 2 to 5,050 s each on 16 vCPUs (AMD EPYC, Intel Xeon).", "a search for forms and paths with the learned potential PET-MAD-S 1.6, which only proposes structures (193 atoms): 2,227 s on 8 vCPUs (AMD EPYC).", "a stretch of the search for the lowest path, which is many r²SCAN relaxations and elastic bands, in our DFT code (193 atoms): 435 s on one H100.", "r²SCAN single points at the full cutoff, on the fine mesh with a search for lower electronic states, and on the coarse mesh, in our DFT code, 3 runs (193 atoms): 55 to 70 s each on one H100.", "single points in PBEsol, RPBE, optB86b-vdW, in our DFT code (193 atoms): 25 s on one H100."]}